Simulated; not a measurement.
{"title": "B dissolved in NbSi₂, between its sites and at its vacancies", "series": ["B in silicides, at vacancies", "B in silicides, between the sites", "Light impurities in NbSi₂, at Nb vacancies", "Light impurities in NbSi₂, at Si vacancies", "Light impurities in NbSi₂, between the sites"], "method": "Plane-wave PAW DFT in VASP 6.6.1, in a neutral periodic cell of the ideal crystal, of fixed size, with no spin–orbit coupling. The supercells have no spin, though PBEsol tested the guest's main structures for a moment. The learned potentials PET-OMat-S 1.0 and PET-MAD-S 1.6 proposed structures and shaped the optimiser's steps, and give none of the values. r²SCAN relaxed them with quicker settings: a coarse 2×2×2 k-mesh, a smearing of 0.2 eV, a cutoff of 400 eV, and softer PAW datasets, some with fewer semicore shells. Those also gave the guest's force constants, by central differences with the host held still. Its final energies are single points at 500 eV, with the recommended or harder datasets, on a 5×4×4 mesh in the coarse mesh's density (Harris's energy), extrapolated from a smearing of 0.1 eV to none. For those each structure was given any symmetry that it had within 0.1 Å, and stretched to those datasets' lattice, which was relaxed at 800 eV. r²SCAN+rVV10, PBEsol and RPBE gave single points at those structures on the coarse mesh, stretched to each one's own lattice (for r²SCAN+rVV10 only to first order, by the pressure), and take r²SCAN's correction for the mesh and its force constants. Each relaxed its own gases and elements.", "search": "Each potential relaxed the guest from starts all over the crystal and within 2.8 Å of each vacancy, and shook the lowest forms. Forms with a neighbour of another element in the vacancy, and the guest at that neighbour's site, were also sought. r²SCAN screened the unlike low ones by single points, and relaxed the likeliest. A lower form can be missed, and the guest meets no other defect or guest. Twenty random cases were searched again, harder and from another seed but with the same potentials. They gave no lower interstitial, and one trap that was 0.04 eV lower. ", "definitions": "A solution energy is that of putting one guest atom in the crystal, in the lowest form found, and is positive where that costs energy. It's static unless it has the zero-point energies, of the guest and the gas alone. At a vacancy the guest may take the empty site or lie beside it, and the removed atom joins its own pure element (body-centred cubic Nb; diamond-cubic Si), so those energies are lower in a crystal that is poor in that element, and the sites are not for one equilibrium. A binding energy is that gained when an interstitial guest meets a vacancy that is already there. A solubility is the guests per host atom in equilibrium with 1 bar of each named gas, for an ideal gas and guests that don't meet. Above about −2 it only says how far the guest's activity must fall for the solution to be dilute, and any compound that the guest forms with the host would cap it. Values at a temperature count the guest's own harmonic vibrations and its equivalent places, but not the host's vibrations, expansion, melting or changes of phase, which can be worth a decade or two. A relaxation volume is the defect's swelling of the crystal at a fixed shape: the rise in the cell's pressure times its volume, over the bulk modulus for an even scaling of the perfect crystal. A free crystal's can differ much where the crystal is anisotropic or its atoms shift under pressure, and a small one even in sign. The strain energy is roughly what the even swelling would release, and hasn't been taken off.", "known_errors": "We found no sound measurement for this sort of guest and host, so these values are unchecked. In tests, a still finer mesh moved solution and binding energies by up to 0.07 eV (6%) in eight cases, harder datasets at 600 eV by up to 0.04 eV (1%) in six, and a self-consistent density moved five solution energies by up to 0.03 eV (1%). Seventeen metals' vacancies were within 3% of a second program's. The fine mesh's own correction can be 0.6 eV (20 to 60%), so the other methods, which borrow it, aren't wholly independent. The cell's size wasn't tested. Relaxation volumes come from the coarse mesh, and were up to 12% off for five interstitials, and probably about 20% for copper's vacancy, though one doubtful test gave 50%.", "host": {"name": "NbSi₂", "structure": "CrSi₂ type", "space_group": "P6_222 (180)", "r²SCAN lattice constants, Å": [4.794, 4.794, 6.579], "r²SCAN bulk modulus, under a uniform stretch with no relaxation, GPa": 185, "supercell": "162 sites, about 13 Å or more from their images", "formation energy, eV per atom": {"r²SCAN": -0.53, "r²SCAN+rVV10": -0.56, "PBEsol": -0.66, "RPBE": -0.53}, "r²SCAN mean Bader charges, e": {"Nb": 0.88, "Si": -0.44}}, "forms": {"as an interstitial": {"solution energy, eV": {"from α-rhombohedral B": {"static": {"r²SCAN": 0.94, "r²SCAN+rVV10": 0.94, "PBEsol": 0.97, "RPBE": 1.0}}, "from B₂H₆, leaving H₂": {"static": {"r²SCAN": 1.06, "r²SCAN+rVV10": 0.97, "PBEsol": 1.03, "RPBE": 1.14}, "with zero-point energies": {"r²SCAN": 0.73, "r²SCAN+rVV10": 0.64, "PBEsol": 0.71, "RPBE": 0.82}}}, "agreement": "r²SCAN, r²SCAN+rVV10, PBEsol and RPBE put the static solution energy from α-rhombohedral B from 0.94 to 1.00 eV, a spread of 6% of r²SCAN's value.", "log₁₀ of the solubility in this form": {"under B₂H₆ and H₂": {"100 °C": {"r²SCAN": -7.0, "r²SCAN+rVV10": -5.8, "PBEsol": -6.7, "RPBE": -8.2}, "400 °C": {"r²SCAN": -1.8, "r²SCAN+rVV10": -1.1, "PBEsol": -1.7, "RPBE": -2.5}, "800 °C": {"r²SCAN": 0.7, "r²SCAN+rVV10": 1.1, "PBEsol": 0.8, "RPBE": 0.3}}}, "r²SCAN's lowest form": {"form": "The guest lies 1.71 Å from the nearest site, which is one of Si.", "guest's nearest atoms' distances, Å": {"Si": [2.02, 2.02, 2.02, 2.02], "Nb": [2.62, 2.62, 2.62, 2.62]}, "guest's Bader charge, e": -2.14, "guest's Bader volume, Å³": 12.9, "quanta of the guest's vibrations, meV": [64, 75, 83], "relaxation volume, Å³": 5.4, "strain energy of the fixed cell, eV": 0.01, "atoms around the guest (x y z from it, Å)": "Si 1.41 0.66 -1.28; Si -0.14 1.55 1.28; Si 0.14 -1.55 1.28; Si -1.41 -0.66 -1.28; Nb 2.37 -0.02 1.10; Nb -2.37 0.02 1.10; Nb -1.20 2.05 -1.10; Nb 1.20 -2.05 -1.10"}}, "at the Nb vacancy": {"lone vacancy's formation energy, eV": {"r²SCAN": 3.98, "r²SCAN+rVV10": 4.06, "PBEsol": 3.86, "RPBE": 3.6}, "solution energy, with the making of the vacancy, eV": {"from α-rhombohedral B": {"static": {"r²SCAN": 4.3, "r²SCAN+rVV10": 4.4, "PBEsol": 4.37, "RPBE": 4.08}}, "from B₂H₆, leaving H₂": {"static": {"r²SCAN": 4.43, "r²SCAN+rVV10": 4.44, "PBEsol": 4.43, "RPBE": 4.22}, "with zero-point energies": {"r²SCAN": 4.1, "r²SCAN+rVV10": 4.11, "PBEsol": 4.11, "RPBE": 3.9}}}, "binding energy, eV": {"static": {"r²SCAN": 0.61, "r²SCAN+rVV10": 0.6, "PBEsol": 0.46, "RPBE": 0.52}, "with zero-point energies": {"r²SCAN": 0.61, "r²SCAN+rVV10": 0.59, "PBEsol": 0.46, "RPBE": 0.51}}, "agreement": "r²SCAN, r²SCAN+rVV10, PBEsol and RPBE put the static binding energy from 0.46 to 0.61 eV, a spread of 25% of r²SCAN's value.", "log₁₀ of the vacancies per host atom that would trap half of the guests": {"100 °C": {"r²SCAN": -9.3, "r²SCAN+rVV10": -9.1, "PBEsol": -7.3, "RPBE": -8.0}, "400 °C": {"r²SCAN": -5.6, "r²SCAN+rVV10": -5.5, "PBEsol": -4.5, "RPBE": -4.9}, "800 °C": {"r²SCAN": -3.9, "r²SCAN+rVV10": -3.8, "PBEsol": -3.2, "RPBE": -3.5}}, "in r²SCAN": {"form": "The guest lies 1.67 Å from the nearest site, which is one of Si. Site with no atom of its own within 0.7 Å: Nb (2.7 Å from the guest).", "guest's nearest atoms' distances, Å": {"Si": [1.99, 2.0, 2.01, 2.02]}, "guest's Bader charge, e": -2.17, "guest's Bader volume, Å³": 14.0, "quanta of the guest's vibrations, meV": [66, 78, 84], "relaxation volume, Å³": 1.8, "strain energy of the fixed cell, eV": 0.0, "atoms around the guest (x y z from it, Å)": "Si -1.40 0.62 1.27; Si 0.30 1.47 -1.33; Si -0.05 -1.53 -1.29; Si 1.52 -0.69 1.14; Nb 1.23 2.01 1.09; Nb -2.35 -0.06 -1.12; Nb -1.18 -2.09 1.08; Si 1.16 0.62 3.29"}}, "at the Si vacancy": {"lone vacancy's formation energy, eV": {"r²SCAN": 2.42, "r²SCAN+rVV10": 2.56, "PBEsol": 2.78, "RPBE": 2.31}, "solution energy, with the making of the vacancy, eV": {"from α-rhombohedral B": {"static": {"r²SCAN": 1.65, "r²SCAN+rVV10": 1.68, "PBEsol": 1.78, "RPBE": 1.61}}, "from B₂H₆, leaving H₂": {"static": {"r²SCAN": 1.78, "r²SCAN+rVV10": 1.71, "PBEsol": 1.84, "RPBE": 1.74}, "with zero-point energies": {"r²SCAN": 1.39, "r²SCAN+rVV10": 1.32, "PBEsol": 1.46, "RPBE": 1.36}}}, "binding energy, eV": {"static": {"r²SCAN": 1.71, "r²SCAN+rVV10": 1.81, "PBEsol": 1.97, "RPBE": 1.7}, "with zero-point energies": {"r²SCAN": 1.77, "r²SCAN+rVV10": 1.88, "PBEsol": 2.03, "RPBE": 1.76}}, "agreement": "r²SCAN, r²SCAN+rVV10, PBEsol and RPBE put the static binding energy from 1.70 to 1.97 eV, a spread of 16% of r²SCAN's value.", "log₁₀ of the vacancies per host atom that would trap half of the guests": {"100 °C": {"r²SCAN": -24.8, "r²SCAN+rVV10": -26.3, "PBEsol": -28.4, "RPBE": -24.7}, "400 °C": {"r²SCAN": -14.4, "r²SCAN+rVV10": -15.2, "PBEsol": -16.4, "RPBE": -14.3}, "800 °C": {"r²SCAN": -9.6, "r²SCAN+rVV10": -10.1, "PBEsol": -10.8, "RPBE": -9.5}}, "in r²SCAN": {"form": "The guest is on a site of Si, 0.03 Å from its centre.", "guest's nearest atoms' distances, Å": {"Si": [2.43, 2.43, 2.48, 2.83, 2.83, 3.15, 3.15], "Nb": [2.57, 2.57, 2.71, 2.71, 2.84]}, "guest's Bader charge, e": -0.76, "guest's Bader volume, Å³": 11.9, "quanta of the guest's vibrations, meV": [29, 29, 42], "relaxation volume, Å³": -5.7, "strain energy of the fixed cell, eV": 0.01, "atoms around the guest (x y z from it, Å)": "Si -1.05 0.64 2.09; Si 0.03 -1.23 -2.09; Si -2.15 -1.24 0.00; Nb 1.27 -0.64 2.14; Nb 0.08 1.42 -2.14; Nb -2.29 1.44 -0.01; Nb 0.10 -2.71 0.01; Si 0.14 2.83 0.02; Si 2.52 -1.29 -0.02; Nb 2.46 1.42 0.00; Si -2.26 0.02 -2.20; Si -1.11 -1.96 2.20; Si 2.55 0.01 -2.19; Si 1.29 2.20 2.19"}}}, "run_times": ["a perfect crystal, relaxed in r²SCAN in VASP, 5 runs (1 to 12 atoms): 56 to 686 s each on 32 vCPUs (AMD EPYC, Intel Xeon).", "a perfect crystal, relaxed in PBEsol in VASP, 4 runs (1 to 12 atoms): 35 to 513 s each on 32 vCPUs (AMD EPYC, Intel Xeon).", "a perfect crystal, relaxed in RPBE in VASP, 4 runs (1 to 12 atoms): 33 to 371 s each on 32 vCPUs (AMD EPYC, Intel Xeon).", "a perfect crystal, relaxed in r²SCAN+rVV10 in VASP, 4 runs (1 to 12 atoms): 77 to 641 s each on 32 vCPUs (AMD EPYC, Intel Xeon).", "a reference gas, relaxed in r²SCAN in VASP, with its vibrations, 2 runs (2 to 8 atoms): 197 to 926 s each on 16 vCPUs (AMD EPYC).", "a reference gas, relaxed in PBEsol in VASP, with its vibrations, 2 runs (2 to 8 atoms): 195 to 347 s each on 16 vCPUs (AMD EPYC).", "a reference gas, relaxed in RPBE in VASP, with its vibrations, 2 runs (2 to 8 atoms): 90 to 338 s each on 16 vCPUs (AMD EPYC).", "a reference gas, relaxed in r²SCAN+rVV10 in VASP, with its vibrations, 2 runs (2 to 8 atoms): 550 to 2,376 s each on 16 vCPUs (AMD EPYC).", "single points in r²SCAN and r²SCAN+rVV10 in VASP, with Bader charges by critic2, and r²SCAN's levels on the fine mesh, 8 runs (161 to 163 atoms): 4,396 to 12,947 s each on 32 vCPUs (AMD EPYC, Intel Xeon).", "a PBEsol single point in VASP, on the coarse mesh, 8 runs (161 to 163 atoms): 1,080 to 1,799 s each on 16 vCPUs (AMD EPYC, Intel Xeon).", "a RPBE single point in VASP, on the coarse mesh, 8 runs (161 to 163 atoms): 1,156 to 2,998 s each on 16 vCPUs (AMD EPYC, Intel Xeon).", "a search for forms and paths with the learned potential PET-OMat-S 1.0, which only proposes structures (163 atoms): 624 s on 8 vCPUs (AMD EPYC).", "a search for forms and paths with the learned potential PET-MAD-S 1.6, which only proposes structures (163 atoms): 860 s on 8 vCPUs (Intel Xeon).", "the choice of the next runs, with any further paths from the learned potential PET-OMat-S 1.0, 4 runs: 1 to 2 s each on 4 vCPUs (AMD EPYC, Intel Xeon).", "a r²SCAN single point in VASP, to screen a proposed structure, 27 runs (161 to 163 atoms): 1,005 to 4,489 s each on 16 vCPUs (AMD EPYC, Intel Xeon).", "a r²SCAN relaxation in VASP, with the guest's force constants, 3 runs (162 to 163 atoms): 3,235 to 7,212 s each on 32 vCPUs (AMD EPYC, Intel Xeon).", "a r²SCAN search for a saddle in VASP, with the guest's force constants and a descent to its ends, 3 runs (163 atoms): 4,380 to 8,574 s each on 32 vCPUs (AMD EPYC).", "PBEsol single points in VASP, with and without spin, 4 runs (162 to 163 atoms): 2,952 to 3,860 s each on 16 vCPUs (AMD EPYC, Intel Xeon).", "a search for single sites' forms with the learned potential PET-MAD-S 1.6, which only proposes structures, 2 runs (161 atoms): 703 to 851 s each on 4 vCPUs (AMD EPYC).", "a search for single sites' forms with the learned potential PET-OMat-S 1.0, which only proposes structures, 2 runs (161 atoms): 468 to 599 s each on 4 vCPUs (AMD EPYC).", "a r²SCAN relaxation in VASP, 2 runs (161 atoms): 1,862 to 2,012 s each on 32 vCPUs (AMD EPYC).", "a search for the guest's forms at a vacancy with the learned potential PET-OMat-S 1.0, which only proposes structures, 4 runs (162 atoms): 183 to 320 s each on 8 vCPUs (AMD EPYC, Intel Xeon).", "a search for the guest's forms at a vacancy with the learned potential PET-MAD-S 1.6, which only proposes structures, 2 runs (162 atoms): 302 to 304 s each on 8 vCPUs (AMD EPYC)."]}